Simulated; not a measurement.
{"material": "P4/mcc TaTe₄(100) on Pnnm PtO₂(100)", "family": "metals on semiconductors and insulators", "design": {"substrate": "PtO2", "film": "TaTe4", "fit": 1}, "method": "One abrupt interface between two stoichiometric slabs in vacuum, at 0 K, with the film strained to the substrate. Indices are on the axes of each space group's standard setting. Each crystal was relaxed beforehand in r²SCAN+rVV10 in VASP. The learned potential PET-MAD ranked its faces and endings, and with D3 chose the arrangement, and but for magnetic metals and some other magnets set the film's thinning and inner displacements and each slab's far face, which DFT holds as they are. r²SCAN+rVV10 in our DFT code (PAW, 480 eV, dipole correction) relaxed up to 6 Å on each side of the interface, and the same atoms of each slab alone, for up to three pairs of endings. The values are those of the pair with the highest work of separation less the cost of its two cuts, which is the potential's less what the bare slabs gain in DFT. Band edges are those of the unstrained bulk crystals in HSE06, plus any spin–orbit shift from r²SCAN in VASP, lined up by the atoms' potentials in each slab's middle, and followed to the interface along any field there.", "check_against_measurements": {"summary": "The barriers were compared with published measurements on 249 pairs, whatever face was measured and with a pair's two barriers related by its measured gap, and were 0.45 eV off for electrons and 0.53 for holes (root mean square), with the largest misses on wide gaps. Their differences between two substrates under one metal beat predicting none, though for electrons only narrowly without the gaps of over 5 eV, but those between two metals on one substrate didn't: they were 0.44 eV off against 0.38, though 70% of those measured at 0.2 eV or more had the right sign. The works were compared with those of 62 pairs, mostly from liquid drops on ceramics or glass and then raised by 28% (the median by which the solid metals' calculated surface energies exceed their liquids' measured surface tensions), and were 0.76 J/m² too high on average, most of all on nitrides, SiC and diamond, and their differences were worse than predicting none (1.04 against 0.54 J/m²). The dipole is unchecked. Where two metals' barriers were calculated to differ by 0.65 eV or more, the measured difference was typically a third of that, so a ranking of metals is the calculation's, and may not hold in real contacts. The 25 electron barriers that were calculated at 0.6 eV or less, with 1.5 eV or more for holes, were 0.5 eV too low on average. About a fifth of the library was added after this comparison: most of its magnets, ordered alloys and semimetals, every crystal of over 24 atoms, and those with Pr, Nd or a noble gas. Eleven electron barriers with those metals, seven of them Cr's, were then 0.77 eV off, or 0.43 without Cr on BN, which was 2.2 eV too low. Three more were stopped unfinished.", "properties": {"electron barrier": {"bar": "missed, with an error in a change of substrate of 0.63 eV, against a bar of 0.40 and 1.31 for predicting no change", "least_change_taken_as_resolved": "0.65 eV"}, "hole barrier": {"bar": "missed, with an error in a change of substrate of 0.80 eV, against a bar of 0.40 and 1.71 for predicting no change", "least_change_taken_as_resolved": "0.8 eV"}}, "failed": {"a barrier's change between two metals on one substrate": "an error of 0.44 eV, against a bar of 0.40 and 0.38 for predicting no change", "work of separation": "an error in a change of 1.04 J/m², against a bar of 0.45 and 0.54 for predicting no change"}}, "known_limit": "Against measurements of liquid metals on crystals with a gap, this method's works of separation did worse than predicting no change. They are those of ideal, clean faces, and can be many times the measured ones, above all on diamond, SiC and nitrides.", "warnings": ["Nothing tests how far the two crystals would react in time, or whether this interface could be grown. Other faces, endings or oxygen contents can give very different values."], "caution": "Some of these results are doubtful; see the notes after them.", "substrate": {"formula": "PtO2", "space_group": "Pnnm", "lattice_lengths_A": [4.501, 4.525, 3.154], "face": "(100)", "cells_in_the_ending": 1, "outer_planes_before_relaxing": "O, Pt at 0.6 Å, O at 1.3 Å, O at 2.3 Å", "on_the_relaxed_bare_face": "each element's outermost atom lies at a depth of 0.0 Å for O and 0.9 Å for Pt", "hse06_gap_eV": 2.11, "r2scan_rvv10_gap_without_spin_orbit_coupling_eV": 0.87, "spin_orbit_coupling_included": true, "bare_ionisation_energy_eV": 8.12, "bare_electron_affinity_eV": 6.01}, "film": {"formula": "TaTe4", "space_group": "P4/mcc", "lattice_lengths_A": [6.552, 6.552, 6.866], "face": "(100)", "cells_in_the_ending": 1, "outer_planes_before_relaxing": "Te₂, Te₂ at 1.2 Å, Ta₂ at 2.1 Å", "on_the_relaxed_bare_face": "each element's outermost atom lies at a depth of 0.0 Å for Te and 2.2 Å for Ta", "note": "The lattice lengths are the unstrained crystal's, and the bare levels the strained film's.", "bare_work_function_eV": 4.89}, "fit": "2 cells of TaTe₄(100) on 6 of PtO₂(100), with [010] along [001], in 85.6 Å² and 220 atoms; the film is strained by −1.1% and −3.7% in the plane and +1.1% along its normal", "values": {"electron_barrier_eV": 0.8, "hole_barrier_eV": 1.31, "work_of_separation_J_per_m2": 1.09, "shortest_distance_across_A": 2.06, "interface_dipole_eV": -1.93}, "standard_errors": {}, "definitions": {"electron_barrier_eV": "The substrate's conduction edge less the Fermi level.", "hole_barrier_eV": "The Fermi level less the substrate's valence edge.", "work_of_separation_J_per_m2": "The energy to part the interface into two relaxed slabs, with the film still strained.", "shortest_distance_across_A": "The shortest distance between an atom of the substrate and one of the film.", "interface_dipole_eV": "How far joining raises the film's levels against the substrate's, from where a common vacuum level puts them."}, "search": ["the learned potential PET-MAD, with D3's dispersion, relaxed 32 placings, and has a work of separation of 0.93 J/m² for this one", "PtO₂ ends, before relaxing and in one cell of its face, in O, Pt at 0.6 Å, O at 1.3 Å, O at 2.3 Å", "TaTe₄ ends, before relaxing and in one cell of its face, in Te₂, Te₂ at 1.2 Å, Ta₂ at 2.1 Å"], "other_endings": [], "bonding": "shortest distance across 2.06 Å (Te–O, the film's atom first); contacts within 1.17 times their covalent radii and 0.7 Å of both atoms' shortest: Te–O 2.3 per nm² at 2.06–2.08 Å, Te–Pt 3.5 per nm² at 2.58–2.73 Å", "structure": {"cell_A": [[6.309, 0.0, 0.0], [0.0, 13.575, 0.0], [0.0, 0.0, 48.0]], "symbols": "O Pt O O Pt O O Pt O O Pt O O Pt O O Pt O O Pt O O Pt O O Pt O O Pt O O Pt O O Pt O O Pt O O Pt O O Pt O O Pt O O Pt O O Pt O O Pt O O Pt O O Pt O O Pt O O Pt O O Pt O O Pt O O Pt O O Pt O O Pt O O Pt O O Pt O O Pt O O Pt O O Pt O O Pt O O Pt O O Pt O O Pt O O Pt O O Pt O O Pt O O Pt O O Pt O O Pt O O Pt O O Pt O O Pt O O Pt O O Pt O O Pt O O Pt O O Pt O O Pt O O Pt O O Pt O O Pt O O Pt O O Pt O O Pt O O Pt O O Pt O Te Te Te Te Ta Ta Te Te Te Te Te Te Te Te Ta Ta Te Te Te Te Te Te Te Te Ta Ta Te Te Te Te Te Te Te Te Ta Ta Te Te Te Te", "substrate_atoms": 180, "positions_from_the_learned_potential_A": [[0.0, 1.44, 6.84], [1.57, 2.27, 7.68], [6.31, 3.37, 8.3], [1.58, 1.1, 9.28], [0.0, 13.57, 9.92], [1.58, 3.44, 10.57], [0.0, 1.19, 11.53], [1.58, 2.26, 12.18], [0.0, 3.35, 12.81], [1.58, 1.08, 13.8], [0.0, 0.0, 14.43], [1.58, 3.44, 15.06], [0.0, 1.18, 16.05], [1.58, 2.26, 16.68], [0.0, 3.35, 17.31], [1.58, 1.08, 18.3], [0.0, 0.0, 18.93], [1.58, 3.44, 19.56], [0.0, 1.18, 20.55], [1.58, 2.26, 21.18], [0.0, 3.35, 21.81], [1.58, 1.08, 22.8], [6.3, 13.57, 23.44], [1.58, 3.44, 24.05], [6.29, 1.19, 25.04], [1.56, 2.29, 25.68], [6.3, 3.36, 26.33], [1.5, 1.23, 27.36], [6.27, 0.12, 27.98], [1.63, 3.86, 28.89], [0.0, 5.97, 6.84], [1.57, 6.8, 7.68], [6.31, 7.9, 8.3], [1.58, 5.62, 9.28], [0.0, 4.52, 9.92], [1.58, 7.97, 10.57], [0.0, 5.71, 11.53], [1.58, 6.79, 12.18], [0.0, 7.87, 12.81], [1.58, 5.61, 13.8], [0.0, 4.52, 14.43], [1.58, 7.97, 15.06], [0.0, 5.7, 16.05], [1.58, 6.79, 16.68], [0.0, 7.87, 17.31], [1.58, 5.61, 18.3], [0.0, 4.52, 18.93], [1.58, 7.97, 19.56], [0.0, 5.7, 20.55], [1.58, 6.79, 21.18], [0.0, 7.87, 21.81], [1.58, 5.61, 22.8], [0.0, 4.52, 23.42], [1.58, 7.96, 24.03], [0.03, 5.71, 25.01], [1.61, 6.8, 25.64], [0.03, 7.89, 26.26], [1.63, 5.72, 27.3], [0.07, 4.62, 27.92], [1.56, 8.03, 28.69], [0.0, 10.49, 6.84], [1.57, 11.32, 7.68], [6.31, 12.42, 8.3], [1.58, 10.15, 9.28], [0.0, 9.05, 9.92], [1.58, 12.49, 10.57], [0.0, 10.24, 11.53], [1.58, 11.31, 12.18], [0.0, 12.4, 12.81], [1.58, 10.13, 13.8], [0.0, 9.05, 14.43], [1.58, 12.49, 15.06], [0.0, 10.23, 16.05], [1.58, 11.31, 16.68], [0.0, 12.4, 17.31], [1.58, 10.13, 18.3], [0.0, 9.05, 18.93], [1.58, 12.49, 19.56], [0.0, 10.23, 20.55], [1.58, 11.31, 21.18], [0.0, 12.4, 21.81], [1.58, 10.13, 22.8], [0.0, 9.06, 23.42], [1.57, 12.51, 24.1], [6.3, 10.24, 25.03], [1.57, 11.3, 25.71], [6.3, 12.33, 26.41], [1.58, 10.15, 27.34], [0.01, 9.02, 27.91], [1.53, 12.79, 28.85], [3.15, 1.44, 6.84], [4.73, 2.27, 7.68], [3.15, 3.37, 8.3], [4.73, 1.1, 9.28], [3.16, 13.57, 9.92], [4.73, 3.44, 10.57], [3.16, 1.19, 11.53], [4.73, 2.26, 12.18], [3.15, 3.35, 12.81], [4.73, 1.08, 13.8], [3.15, 0.0, 14.43], [4.73, 3.44, 15.06], [3.15, 1.18, 16.05], [4.73, 2.26, 16.68], [3.15, 3.35, 17.31], [4.73, 1.08, 18.3], [3.15, 0.0, 18.93], [4.73, 3.44, 19.56], [3.15, 1.18, 20.55], [4.73, 2.26, 21.18], [3.15, 3.35, 21.81], [4.73, 1.08, 22.8], [3.15, 13.57, 23.44], [4.73, 3.45, 24.07], [3.14, 1.19, 25.04], [4.71, 2.29, 25.69], [3.12, 3.35, 26.37], [4.69, 1.15, 27.3], [3.07, 0.15, 28.01], [4.8, 3.66, 28.71], [3.15, 5.97, 6.84], [4.73, 6.8, 7.68], [3.15, 7.9, 8.3], [4.73, 5.62, 9.28], [3.16, 4.52, 9.92], [4.73, 7.97, 10.57], [3.16, 5.71, 11.53], [4.73, 6.79, 12.18], [3.15, 7.87, 12.81], [4.73, 5.61, 13.8], [3.15, 4.52, 14.43], [4.73, 7.97, 15.06], [3.15, 5.7, 16.05], [4.73, 6.79, 16.68], [3.15, 7.87, 17.31], [4.73, 5.61, 18.3], [3.15, 4.52, 18.93], [4.73, 7.97, 19.56], [3.15, 5.7, 20.55], [4.73, 6.79, 21.18], [3.15, 7.87, 21.81], [4.73, 5.61, 22.8], [3.16, 4.52, 23.42], [4.74, 7.97, 24.02], [3.18, 5.7, 25.01], [4.76, 6.8, 25.62], [3.18, 7.88, 26.23], [4.8, 5.65, 27.21], [3.22, 4.67, 27.98], [4.76, 8.04, 28.68], [3.15, 10.49, 6.84], [4.73, 11.32, 7.68], [3.15, 12.42, 8.3], [4.73, 10.15, 9.28], [3.16, 9.05, 9.92], [4.73, 12.49, 10.57], [3.16, 10.24, 11.53], [4.73, 11.31, 12.18], [3.15, 12.4, 12.81], [4.73, 10.13, 13.8], [3.15, 9.05, 14.43], [4.73, 12.49, 15.06], [3.15, 10.23, 16.05], [4.73, 11.31, 16.68], [3.15, 12.4, 17.31], [4.73, 10.13, 18.3], [3.15, 9.05, 18.93], [4.73, 12.49, 19.56], [3.15, 10.23, 20.55], [4.73, 11.31, 21.18], [3.15, 12.4, 21.81], [4.73, 10.13, 22.8], [3.15, 9.06, 23.42], [4.73, 12.5, 24.1], [3.15, 10.23, 25.02], [4.72, 11.31, 25.71], [3.13, 12.34, 26.41], [4.74, 10.15, 27.35], [3.17, 9.01, 27.95], [4.62, 12.67, 28.74], [3.02, 12.74, 41.16], [4.34, 9.34, 41.16], [5.74, 12.74, 40.06], [1.62, 9.34, 40.06], [3.68, 7.65, 38.94], [3.68, 11.04, 38.94], [1.57, 12.74, 38.02], [5.79, 9.35, 38.03], [4.7, 12.73, 36.81], [2.66, 9.34, 36.81], [2.75, 12.72, 34.73], [4.64, 9.24, 34.69], [5.86, 12.71, 33.62], [1.53, 9.32, 33.44], [3.58, 7.65, 32.48], [3.77, 10.99, 32.65], [1.81, 12.67, 31.59], [5.64, 9.22, 31.39], [5.05, 12.65, 30.73], [2.66, 9.48, 30.44], [3.02, 5.95, 41.16], [4.34, 2.55, 41.16], [5.74, 5.95, 40.06], [1.62, 2.56, 40.06], [3.68, 0.86, 38.94], [3.68, 4.25, 38.94], [1.57, 5.95, 38.02], [5.79, 2.56, 38.03], [4.7, 5.95, 36.81], [2.66, 2.55, 36.81], [2.68, 5.96, 34.7], [4.67, 2.59, 34.66], [5.74, 6.0, 33.38], [1.6, 2.56, 33.19], [3.76, 0.81, 32.58], [3.64, 4.36, 32.57], [1.59, 5.9, 31.41], [5.49, 2.64, 31.28], [4.35, 5.85, 30.18], [2.82, 1.84, 30.02]], "relaxed_positions_A": [[0.0, 1.44, 6.84], [1.57, 2.27, 7.68], [6.31, 3.37, 8.3], [1.58, 1.1, 9.28], [0.0, 13.57, 9.92], [1.58, 3.44, 10.57], [0.0, 1.19, 11.53], [1.58, 2.26, 12.18], [0.0, 3.35, 12.81], [1.58, 1.08, 13.8], [0.0, 0.0, 14.43], [1.58, 3.44, 15.06], [0.0, 1.18, 16.05], [1.58, 2.26, 16.68], [0.0, 3.35, 17.31], [1.58, 1.08, 18.3], [0.0, 0.0, 18.93], [1.58, 3.44, 19.56], [0.0, 1.18, 20.55], [1.58, 2.26, 21.18], [0.0, 3.35, 21.81], [1.58, 1.08, 22.8], [6.3, 13.57, 23.42], [1.59, 3.45, 24.03], [6.27, 1.19, 25.02], [1.53, 2.28, 25.63], [6.28, 3.33, 26.28], [1.4, 1.15, 27.24], [6.17, 0.04, 27.88], [1.77, 3.63, 28.84], [0.0, 5.97, 6.84], [1.57, 6.8, 7.68], [6.31, 7.9, 8.3], [1.58, 5.62, 9.28], [0.0, 4.52, 9.92], [1.58, 7.97, 10.57], [0.0, 5.71, 11.53], [1.58, 6.79, 12.18], [0.0, 7.87, 12.81], [1.58, 5.61, 13.8], [0.0, 4.52, 14.43], [1.58, 7.97, 15.06], [0.0, 5.7, 16.05], [1.58, 6.79, 16.68], [0.0, 7.87, 17.31], [1.58, 5.61, 18.3], [0.0, 4.52, 18.93], [1.58, 7.97, 19.56], [0.0, 5.7, 20.55], [1.58, 6.79, 21.18], [0.0, 7.87, 21.81], [1.58, 5.61, 22.8], [0.01, 4.52, 23.42], [1.59, 7.96, 24.04], [0.05, 5.68, 25.04], [1.64, 6.77, 25.67], [0.06, 7.85, 26.24], [1.66, 5.65, 27.33], [0.11, 4.51, 27.9], [1.6, 8.03, 28.63], [0.0, 10.49, 6.84], [1.57, 11.32, 7.68], [6.31, 12.42, 8.3], [1.58, 10.15, 9.28], [0.0, 9.05, 9.92], [1.58, 12.49, 10.57], [0.0, 10.24, 11.53], [1.58, 11.31, 12.18], [0.0, 12.4, 12.81], [1.58, 10.13, 13.8], [0.0, 9.05, 14.43], [1.58, 12.49, 15.06], [0.0, 10.23, 16.05], [1.58, 11.31, 16.68], [0.0, 12.4, 17.31], [1.58, 10.13, 18.3], [0.0, 9.05, 18.93], [1.58, 12.49, 19.56], [0.0, 10.23, 20.55], [1.58, 11.31, 21.18], [0.0, 12.4, 21.81], [1.58, 10.13, 22.8], [0.0, 9.05, 23.42], [1.57, 12.49, 24.06], [6.31, 10.22, 25.05], [1.58, 11.3, 25.68], [6.29, 12.36, 26.28], [1.59, 10.15, 27.31], [0.04, 9.0, 27.83], [1.44, 12.65, 28.66], [3.15, 1.44, 6.84], [4.73, 2.27, 7.68], [3.15, 3.37, 8.3], [4.73, 1.1, 9.28], [3.16, 13.57, 9.92], [4.73, 3.44, 10.57], [3.16, 1.19, 11.53], [4.73, 2.26, 12.18], [3.15, 3.35, 12.81], [4.73, 1.08, 13.8], [3.15, 0.0, 14.43], [4.73, 3.44, 15.06], [3.15, 1.18, 16.05], [4.73, 2.26, 16.68], [3.15, 3.35, 17.31], [4.73, 1.08, 18.3], [3.15, 0.0, 18.93], [4.73, 3.44, 19.56], [3.15, 1.18, 20.55], [4.73, 2.26, 21.18], [3.15, 3.35, 21.81], [4.73, 1.08, 22.8], [3.15, 13.57, 23.42], [4.73, 3.45, 24.04], [3.12, 1.19, 25.03], [4.68, 2.27, 25.67], [3.12, 3.32, 26.35], [4.63, 1.15, 27.3], [2.96, 0.14, 27.95], [4.85, 3.56, 28.69], [3.15, 5.97, 6.84], [4.73, 6.8, 7.68], [3.15, 7.9, 8.3], [4.73, 5.62, 9.28], [3.16, 4.52, 9.92], [4.73, 7.97, 10.57], [3.16, 5.71, 11.53], [4.73, 6.79, 12.18], [3.15, 7.87, 12.81], [4.73, 5.61, 13.8], [3.15, 4.52, 14.43], [4.73, 7.97, 15.06], [3.15, 5.7, 16.05], [4.73, 6.79, 16.68], [3.15, 7.87, 17.31], [4.73, 5.61, 18.3], [3.15, 4.52, 18.93], [4.73, 7.97, 19.56], [3.15, 5.7, 20.55], [4.73, 6.79, 21.18], [3.15, 7.87, 21.81], [4.73, 5.61, 22.8], [3.16, 4.53, 23.42], [4.74, 7.96, 24.04], [3.2, 5.68, 25.04], [4.79, 6.77, 25.64], [3.22, 7.85, 26.25], [4.88, 5.64, 27.28], [3.31, 4.63, 28.0], [4.79, 8.06, 28.64], [3.15, 10.49, 6.84], [4.73, 11.32, 7.68], [3.15, 12.42, 8.3], [4.73, 10.15, 9.28], [3.16, 9.05, 9.92], [4.73, 12.49, 10.57], [3.16, 10.24, 11.53], [4.73, 11.31, 12.18], [3.15, 12.4, 12.81], [4.73, 10.13, 13.8], [3.15, 9.05, 14.43], [4.73, 12.49, 15.06], [3.15, 10.23, 16.05], [4.73, 11.31, 16.68], [3.15, 12.4, 17.31], [4.73, 10.13, 18.3], [3.15, 9.05, 18.93], [4.73, 12.49, 19.56], [3.15, 10.23, 20.55], [4.73, 11.31, 21.18], [3.15, 12.4, 21.81], [4.73, 10.13, 22.8], [3.16, 9.05, 23.42], [4.72, 12.49, 24.05], [3.15, 10.22, 25.04], [4.72, 11.3, 25.68], [3.14, 12.36, 26.34], [4.79, 10.17, 27.33], [3.2, 9.05, 27.94], [4.51, 12.65, 28.7], [2.95, 12.91, 41.29], [4.27, 9.52, 41.29], [5.66, 12.91, 40.19], [1.55, 9.52, 40.19], [3.61, 7.83, 39.07], [3.61, 11.22, 39.07], [1.5, 12.91, 38.15], [5.72, 9.52, 38.15], [4.63, 12.91, 36.94], [2.58, 9.52, 36.94], [2.71, 12.88, 34.78], [4.52, 9.44, 34.71], [5.78, 12.9, 33.63], [1.46, 9.54, 33.43], [3.51, 7.9, 32.45], [3.72, 11.18, 32.61], [1.72, 12.91, 31.58], [5.62, 9.45, 31.43], [4.94, 12.9, 30.7], [2.63, 9.69, 30.37], [2.95, 6.13, 41.29], [4.27, 2.73, 41.29], [5.66, 6.13, 40.19], [1.55, 2.73, 40.19], [3.61, 1.04, 39.07], [3.61, 4.43, 39.07], [1.5, 6.13, 38.15], [5.72, 2.74, 38.15], [4.63, 6.12, 36.94], [2.58, 2.73, 36.94], [2.64, 6.23, 34.76], [4.5, 2.79, 34.73], [5.67, 6.24, 33.4], [1.58, 2.76, 33.34], [3.71, 0.94, 32.66], [3.54, 4.63, 32.67], [1.51, 6.1, 31.4], [5.45, 2.88, 31.51], [4.23, 5.95, 30.2], [2.23, 1.83, 29.79]], "largest_force_eV_per_A": 0.07}, "notes_on_the_results": {"warnings": ["Alone, the slab of PtO₂ has states deep in its gap, as a face that isn't fully reconstructed does. Its bare levels, the dipole and the work may therefore be far from a real surface's, and so may the line-up where the crystals hardly bond.", "The joined cell has rearranged, moving an atom of Te in TaTe₄ by 1.2 Å, and another search could end elsewhere."]}, "run_times": ["structure search with the learned potential PET-MAD and D3 (220 atoms): 809 s on 16 vCPUs (AMD EPYC).", "r²SCAN+rVV10 potentials and edges of a bulk crystal in our DFT code (6 atoms): 5 s on 16 vCPUs (AMD EPYC).", "HSE06 band edges of a bulk crystal in our DFT code (6 atoms): 6 s on 16 vCPUs (AMD EPYC).", "r²SCAN+rVV10 relaxation of a slab in our DFT code, 3 runs (40 to 220 atoms): 73 to 2,596 s each on 16 vCPUs (Intel Xeon).", "r²SCAN+rVV10 single point of a slab in our DFT code, 2 runs (180 to 220 atoms): 319 to 914 s each on 60 vCPUs (Intel Xeon).", "r²SCAN+rVV10 single point of a slab in our DFT code (40 atoms): 82 s on 16 vCPUs (Intel Xeon)."]}